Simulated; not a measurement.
{"material": "LaPt", "structure_type": "space group Cmcm", "space_group": "Cmcm (63)", "method": "Plane-wave PAW DFT, on a perfect, fully ordered crystal. r²SCAN, PBEsol and RPBE each relaxed it at 0 K within its space group, and searched its primitive cell for a lower electronic or magnetic state. Each keeps its own lattice. The main method is r²SCAN, whose lattice and moments any further method takes, with no such search. Spin–orbit coupling is left out unless it's named. The values are thermal means at 295 K over the interpolated bands' Fermi surface, of both spins. ρλ is the resistivity times the mean free path if every state has the same path, and at equal specularity and reflection a lower one usually means that walls and grain boundaries cost less. Its mean is that of the mean conductivity. The ballistic conductance is per area of the named plane. Sheets are counted in the double-zone scheme where the space group sticks bands together. A separate HSE06 run did search for a lower state, and the doubts give its result. These values have no lab check of their own.", "conventional_cell_by_method": {"r²SCAN": {"a_A": 3.9894, "b_A": 11.1958, "c_A": 4.5333}, "PBEsol": {"a_A": 3.9418, "b_A": 10.9898, "c_A": 4.4966}, "RPBE": {"a_A": 4.0332, "b_A": 11.2927, "c_A": 4.6159}}, "primitive_cell_in_r²SCAN": {"vectors_A": [[1.9947, -5.5979, 0.0], [1.9947, 5.5979, 0.0], [0.0, 0.0, 4.5333]], "fractional_sites": [["La", 0.8647, 0.1353, 0.25], ["La", 0.1353, 0.8647, 0.75], ["Pt", 0.5919, 0.4081, 0.25], ["Pt", 0.4081, 0.5919, 0.75]]}, "by_method": {"r²SCAN": {"rho_lambda_1e-16_ohm_m2": {"along a": 11.5, "along b": 15.1, "along c": 8.53, "mean": 11.1}, "ballistic_conductance_1e15_S_m2": {"(001)": 0.796, "(100)": 0.626, "(010)": 0.55, "(110)": 0.636, "(101)": 0.741, "(011)": 0.762, "(111)": 0.726, "mean over all planes": 0.676}, "area_of_both_spins_per_A2": 27.6, "mean_speed_1e5_m_s": 6.4, "states_per_eV_and_atom": 0.732}, "PBEsol": {"rho_lambda_1e-16_ohm_m2": {"along a": 11.3, "along b": 15.4, "along c": 8.35, "mean": 11.0}, "ballistic_conductance_1e15_S_m2": {"(001)": 0.81, "(100)": 0.634, "(010)": 0.548, "(110)": 0.642, "(101)": 0.751, "(011)": 0.773, "(111)": 0.735, "mean over all planes": 0.683}, "area_of_both_spins_per_A2": 27.8, "mean_speed_1e5_m_s": 6.45, "states_per_eV_and_atom": 0.693}, "RPBE": {"rho_lambda_1e-16_ohm_m2": {"along a": 12.1, "along b": 17.0, "along c": 8.96, "mean": 11.8}, "ballistic_conductance_1e15_S_m2": {"(001)": 0.752, "(100)": 0.59, "(010)": 0.5, "(110)": 0.599, "(101)": 0.703, "(011)": 0.718, "(111)": 0.686, "mean over all planes": 0.633}, "area_of_both_spins_per_A2": 25.8, "mean_speed_1e5_m_s": 6.09, "states_per_eV_and_atom": 0.729}, "r²SCAN with spin–orbit coupling": {"rho_lambda_1e-16_ohm_m2": {"along a": 11.8, "along b": 20.1, "along c": 9.32, "mean": 12.4}, "ballistic_conductance_1e15_S_m2": {"(001)": 0.713, "(100)": 0.582, "(010)": 0.45, "(110)": 0.585, "(101)": 0.694, "(011)": 0.677, "(111)": 0.676, "mean over all planes": 0.605}, "area_of_both_spins_per_A2": 24.7, "mean_speed_1e5_m_s": 6.01, "states_per_eV_and_atom": 0.712}, "LAK": {"rho_lambda_1e-16_ohm_m2": {"along a": 11.3, "along b": 15.2, "along c": 8.56, "mean": 11.1}, "ballistic_conductance_1e15_S_m2": {"(001)": 0.794, "(100)": 0.631, "(010)": 0.548, "(110)": 0.641, "(101)": 0.746, "(011)": 0.76, "(111)": 0.73, "mean over all planes": 0.678}, "area_of_both_spins_per_A2": 27.6, "mean_speed_1e5_m_s": 6.39, "states_per_eV_and_atom": 0.734}, "TASK": {"rho_lambda_1e-16_ohm_m2": {"along a": 11.2, "along b": 15.0, "along c": 8.46, "mean": 11.0}, "ballistic_conductance_1e15_S_m2": {"(001)": 0.803, "(100)": 0.635, "(010)": 0.552, "(110)": 0.646, "(101)": 0.751, "(011)": 0.768, "(111)": 0.736, "mean over all planes": 0.684}, "area_of_both_spins_per_A2": 27.9, "mean_speed_1e5_m_s": 6.71, "states_per_eV_and_atom": 0.711}, "HSE06": {"rho_lambda_1e-16_ohm_m2": {"along a": 12.0, "along b": 16.5, "along c": 8.81, "mean": 11.6}, "ballistic_conductance_1e15_S_m2": {"(001)": 0.764, "(100)": 0.596, "(010)": 0.515, "(110)": 0.605, "(101)": 0.714, "(011)": 0.73, "(111)": 0.697, "mean over all planes": 0.644}, "area_of_both_spins_per_A2": 26.2, "mean_speed_1e5_m_s": 7.36, "states_per_eV_and_atom": 0.59}}, "mean_rho_lambda": {"range_across_methods_as_percent_of_their_mean": 13.0, "over_copper's_in_the_same_functional": {"r²SCAN": 1.69, "PBEsol": 1.68, "RPBE": 1.71, "r²SCAN with spin–orbit coupling": 1.88, "LAK": 1.68, "TASK": 1.67, "HSE06": 1.77}}, "sheets_in_r²SCAN_at_0_K_with_at_least_1_percent_of_the_area": [{"copies": 1, "form": "open", "percent_of_the_area": 90.0, "mean_speed_1e5_m_s": 6.28}, {"copies": 1, "form": "open", "percent_of_the_area": 7.7, "mean_speed_1e5_m_s": 8.11}, {"copies": 4, "form": "closed, around electrons", "percent_of_the_area": 2.1, "mean_speed_1e5_m_s": 4.57}], "percent_of_the_projected_states_within_0.1_eV_of_the_Fermi_level_in_r²SCAN": {"La s": 13, "La p": 2, "La d": 62, "La f": 6, "Pt s": 3, "Pt p": 6, "Pt d": 8}, "notes_on_the_results": {"doubts": ["In HSE06 the program warned of a possible lower state, with a gap or unpaired spins, though true metals can get that warning too. A search of the primitive cell found none."]}, "run_times": ["r²SCAN relaxation of the crystal, with a search for lower electronic states, in the DFT code (4 atoms): 151 s on 32 vCPUs (AMD EPYC).", "PBEsol relaxation of the crystal, with a search for lower electronic states, in the DFT code (4 atoms): 121 s on 32 vCPUs (AMD EPYC 9755).", "RPBE relaxation of the crystal, with a search for lower electronic states, in the DFT code (4 atoms): 117 s on 32 vCPUs (AMD EPYC 9755).", "r²SCAN Fermi surface, in the DFT code (4 atoms): 110 s on 16 vCPUs (Intel Xeon).", "PBEsol Fermi surface, in the DFT code (4 atoms): 41 s on 16 vCPUs (Intel Xeon).", "RPBE Fermi surface, in the DFT code (4 atoms): 13 s on 16 vCPUs (AMD EPYC).", "r²SCAN with spin–orbit coupling Fermi surface, in the DFT code (4 atoms): 170 s on 16 vCPUs (Intel Xeon).", "LAK Fermi surface, in the DFT code (4 atoms): 56 s on 16 vCPUs (Intel Xeon).", "TASK Fermi surface, in the DFT code (4 atoms): 67 s on 16 vCPUs (Intel Xeon).", "HSE06 Fermi surface, in the DFT code (4 atoms): 53 s on 16 vCPUs (Intel Xeon).", "HSE06 Fermi surface after a search for lower electronic states, in the DFT code (4 atoms): 166 s on 16 vCPUs (Intel Xeon)."]}